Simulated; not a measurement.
{"formula": "La7Fe4C9", "space_group": "C2/m", "property": "altermagnetism and spin splitting", "method": {"name": "r²SCAN", "program": "dft", "known_error": "Its classing of a given order agreed with a second analysis for all 137 antiferromagnets in our tests, so it is as sure as the calculated order and structure."}, "notes": ["The remaining notes are on the crystal's structure and ground state.", "r²SCAN can give a metal moments that are too large, or that the real one lacks, and can choose the wrong order."], "values": {"is_altermagnet": false, "largest_spin_moment_within_a_sphere_μB": 1.59}, "structure": {"cell": {"a": 11.75, "b": 5.408, "c": 11.55, "beta": 111.55}, "sites": [["La", "2a", 0, 0, 0], ["La", "4i", 0.1376, 0, 0.3169], ["La", "4i", 0.1475, 0, 0.6175], ["La", "4i", 0.3645, 0, 0.1499], ["Fe", "4i", 0.3706, 0, 0.8564], ["Fe", "4i", 0.4419, 0, 0.5712], ["C", "2b", 0, 0.5, 0], ["C", "4i", 0.1003, 0, 0.8325], ["C", "4i", 0.2203, 0, 0.862], ["C", "4i", 0.3913, 0, 0.3929], ["C", "4i", 0.395, 0, 0.709]], "relaxed_in": "r²SCAN", "starting_structure": "a guess, made by putting other elements into another crystal's structure, and relaxing or resizing it with learned potentials"}, "ground_state": {"method": "r²SCAN", "program": "dft", "energy_above_hull_meV_per_atom": 0, "magnetic_order": "antiferromagnetic"}, "notes_on_the_results": {"notes": ["In the calculated order, spins are opposed in all of the Fe2–Fe2 pairs at 2.49 Å and in all of the Fe1–Fe1 pairs at 3.58 Å. An element's sites are numbered as they come in the structure. The real crystal's pattern can be another.", "It isn't an altermagnet, since an inversion takes one spin's atoms to the other's, which makes the two spins' bands the same at every k-point. None of the orders that were searched is one."]}}